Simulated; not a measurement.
{"series": "Ordered monolayers: R = phenyl; bare rutile GeO₂(110); 4.20 molecules per nm²", "what_changes": "the head", "about": "These values are gathered from the members' own records, and the series may have further members that aren't given here. A pair of members is compared in the methods that have both. The methods disagree on it if two put it in opposite orders, each by more than any stated margin, and it's otherwise too close to tell if one is within that margin. Signs are counted likewise. A percentage is null where the mean size is within the margin. Agreement between methods doesn't show that they're right.", "quantities": [{"quantity": "the energy of the equation, per molecule, in eV", "methods_and_checks": ["Plane-wave PAW DFT in VASP 6.6.1, at 0 K with no vibrations. rev-vdW-DF2 relaxed the structures, and r²SCAN+rVV10, optB88-vdW and BEEF-vdW are single points on those. These calculations missed our marks against measured monolayers, as their changes of work function are off by 69 to 87%, mostly too negative, and their energies are unchecked. A second, harder search of 55 random layers found a packing over 0.1 eV lower for 3 of them, by up to 0.3 eV (16%). It moved their changes of work function, which depend strongly on the packing, by about 0.14 eV (12%) on average, and by up to 1.6 eV."], "members": [{"member": "R–COOH → RCOO* + H*", "rev-vdW-DF2": -2.03, "r²SCAN+rVV10": -2.34, "optB88-vdW": -2.26, "BEEF-vdW": -1.48}, {"member": "R–NH₂ → RNH₂*", "note": "Not every molecule has a bond to the face, going by distances.", "rev-vdW-DF2": -1.49, "r²SCAN+rVV10": -1.66, "optB88-vdW": -1.69, "BEEF-vdW": -1.04}, {"member": "R–OH → RO* + H*", "note": "Protons moved as it relaxed. In each cell the molecules have given 2 to the face, where by the equation they give 3. The values are of the relaxed structure.", "rev-vdW-DF2": -1.45, "r²SCAN+rVV10": -1.63, "optB88-vdW": -1.64, "BEEF-vdW": -0.93}, {"member": "R–PO(OH)₂ → RPO₃H* + H*", "note": "Not every molecule has a bond to the face, going by distances. Protons moved as it relaxed. In each cell the molecules have given 2 to the face, where by the equation they give 3. The values are of the relaxed structure.", "rev-vdW-DF2": -2.63, "r²SCAN+rVV10": -3.0, "optB88-vdW": -2.88, "BEEF-vdW": -1.84}, {"member": "R–SH → RS* + H*", "note": "Not every molecule has a bond to the face, going by distances. Protons moved as it relaxed. In each cell the molecules have given 2 to the face, where by the equation they give 3. The values are of the relaxed structure.", "rev-vdW-DF2": -1.34, "r²SCAN+rVV10": -1.47, "optB88-vdW": -1.51, "BEEF-vdW": -1.02}, {"member": "R–SO₃H → RSO₃* + H*", "note": "This layer is overcrowded: in rev-vdW-DF2 that of 3.74 per nm², at -2.25 eV a molecule, is lower even per area. Not every molecule has a bond to the face, going by distances. Protons moved as it relaxed. In each cell the molecules have given 2 to the face, where by the equation they give 3. The values are of the relaxed structure.", "rev-vdW-DF2": -1.96, "r²SCAN+rVV10": -2.29, "optB88-vdW": -2.23, "BEEF-vdW": -1.38}], "agreement": {"margin": 0.1, "all methods": {"on_each_member's_sign": {"agree": 6, "disagree": 0}, "on_each_pair's_order": {"agree": 11, "disagree": 0, "too_close_to_tell": 4}}, "r²SCAN+rVV10 against rev-vdW-DF2": {"on_each_member's_sign": {"agree": 6, "disagree": 0}, "on_each_pair's_order": {"agree": 13, "disagree": 0, "too_close_to_tell": 2}, "mean_difference": -0.248, "mean_absolute_difference_as_percent_of_the_mean_size": 13.7, "mean_absolute_difference_in_changes_between_members_as_percent_of_their_mean_size": 20.9}, "optB88-vdW against rev-vdW-DF2": {"on_each_member's_sign": {"agree": 6, "disagree": 0}, "on_each_pair's_order": {"agree": 13, "disagree": 0, "too_close_to_tell": 2}, "mean_difference": -0.218, "mean_absolute_difference_as_percent_of_the_mean_size": 12.0, "mean_absolute_difference_in_changes_between_members_as_percent_of_their_mean_size": 8.2}, "BEEF-vdW against rev-vdW-DF2": {"on_each_member's_sign": {"agree": 6, "disagree": 0}, "on_each_pair's_order": {"agree": 11, "disagree": 0, "too_close_to_tell": 4}, "mean_difference": 0.535, "mean_absolute_difference_as_percent_of_the_mean_size": 29.4, "mean_absolute_difference_in_changes_between_members_as_percent_of_their_mean_size": 32.0}}}, {"quantity": "the change of work function, in eV", "methods_and_checks": ["Plane-wave PAW DFT in VASP 6.6.1, at 0 K with no vibrations. rev-vdW-DF2 relaxed the structures, and r²SCAN+rVV10, optB88-vdW and BEEF-vdW are single points on those. These calculations missed our marks against measured monolayers, as their changes of work function are off by 69 to 87%, mostly too negative, and their energies are unchecked. A second, harder search of 55 random layers found a packing over 0.1 eV lower for 3 of them, by up to 0.3 eV (16%). It moved their changes of work function, which depend strongly on the packing, by about 0.14 eV (12%) on average, and by up to 1.6 eV."], "members": [{"member": "R–COOH → RCOO* + H*", "rev-vdW-DF2": -2.81, "r²SCAN+rVV10": -2.89, "optB88-vdW": -2.82, "BEEF-vdW": -2.76}, {"member": "R–NH₂ → RNH₂*", "note": "Not every molecule has a bond to the face, going by distances.", "rev-vdW-DF2": -2.42, "r²SCAN+rVV10": -2.47, "optB88-vdW": -2.44, "BEEF-vdW": -2.41}, {"member": "R–OH → RO* + H*", "note": "Protons moved as it relaxed. In each cell the molecules have given 2 to the face, where by the equation they give 3. The values are of the relaxed structure.", "rev-vdW-DF2": -1.6, "r²SCAN+rVV10": -1.61, "optB88-vdW": -1.6, "BEEF-vdW": -1.54}, {"member": "R–PO(OH)₂ → RPO₃H* + H*", "note": "Not every molecule has a bond to the face, going by distances. Protons moved as it relaxed. In each cell the molecules have given 2 to the face, where by the equation they give 3. The values are of the relaxed structure.", "rev-vdW-DF2": -3.04, "r²SCAN+rVV10": -3.11, "optB88-vdW": -3.04, "BEEF-vdW": -3.01}, {"member": "R–SH → RS* + H*", "note": "Not every molecule has a bond to the face, going by distances. Protons moved as it relaxed. In each cell the molecules have given 2 to the face, where by the equation they give 3. The values are of the relaxed structure.", "rev-vdW-DF2": -1.49, "r²SCAN+rVV10": -1.47, "optB88-vdW": -1.5, "BEEF-vdW": -1.45}, {"member": "R–SO₃H → RSO₃* + H*", "note": "This layer is overcrowded: in rev-vdW-DF2 that of 3.74 per nm², at -2.25 eV a molecule, is lower even per area. Not every molecule has a bond to the face, going by distances. Protons moved as it relaxed. In each cell the molecules have given 2 to the face, where by the equation they give 3. The values are of the relaxed structure.", "rev-vdW-DF2": -2.6, "r²SCAN+rVV10": -2.65, "optB88-vdW": -2.6, "BEEF-vdW": -2.54}], "agreement": {"margin": 0.3, "all methods": {"on_each_member's_sign": {"agree": 6, "disagree": 0}, "on_each_pair's_order": {"agree": 11, "disagree": 0, "too_close_to_tell": 4}}, "r²SCAN+rVV10 against rev-vdW-DF2": {"on_each_member's_sign": {"agree": 6, "disagree": 0}, "on_each_pair's_order": {"agree": 11, "disagree": 0, "too_close_to_tell": 4}, "mean_difference": -0.04, "mean_absolute_difference_as_percent_of_the_mean_size": 2.0, "mean_absolute_difference_in_changes_between_members_as_percent_of_their_mean_size": 5.9}, "optB88-vdW against rev-vdW-DF2": {"on_each_member's_sign": {"agree": 6, "disagree": 0}, "on_each_pair's_order": {"agree": 11, "disagree": 0, "too_close_to_tell": 4}, "mean_difference": -0.00667, "mean_absolute_difference_as_percent_of_the_mean_size": 0.3, "mean_absolute_difference_in_changes_between_members_as_percent_of_their_mean_size": 1.2}, "BEEF-vdW against rev-vdW-DF2": {"on_each_member's_sign": {"agree": 6, "disagree": 0}, "on_each_pair's_order": {"agree": 11, "disagree": 0, "too_close_to_tell": 4}, "mean_difference": 0.0417, "mean_absolute_difference_as_percent_of_the_mean_size": 1.8, "mean_absolute_difference_in_changes_between_members_as_percent_of_their_mean_size": 3.0}}}]}